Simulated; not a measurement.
{"property": "how strain changes a point defect's energies", "host": "monoclinic ZrO2", "formula": "ZrO2", "defect": "F on a site of O paired with a vacancy of Zr", "symbol": "F_O–v_Zr", "method": "Plane-wave PAW DFT, in a supercell of 144 sites with one k-point away from Γ, Gaussian smearing of 0.01 eV and no symmetry, at 0 K and without vibrations, dispersion or spin–orbit coupling. Each charge starts from its own lowest site, structure and spin, which a search of many sites, rebonded shapes and random moves had found in r²SCAN and HSE06, without strain and with an older build. HSE06 relaxed the atoms to 0.005 eV/Å without strain, and to 0.01 at each strain of the series. DD-r²SCAN and r²SCAN each moved the atoms again, without strain. Each method has its own lattice and elastic constants, and its cutoff's middle is 510 eV in HSE06, 570 eV in DD-r²SCAN and 570 eV in r²SCAN. DD-r²SCAN is a dielectric-dependent global hybrid on r²SCAN, whose 20.6% of exact exchange is the inverse of r²SCAN's optical permittivity. Each relaxed cell was searched for lower electronic states. A strained one starts from the unstrained structure and magnetic order, so another form may come lower under strain. Dipoles come from the stress less the perfect supercell's, averaged over the defect's own symmetry. Charged formation energies have Kumagai and Oba's correction, with r²SCAN's static permittivity and its slope in the strain. Their dipoles take the band edge's own slope, in place of the program's estimated offset.", "known_error": "Against measurements, and as a share of their mean size, HSE06 missed the volumes of 12 dopants in Si, Ge, GaAs and diamond by 20% on average, the pressure shifts of 16 levels in Si, Ge, GaAs and InP by 19%, and the traceless dipoles of 6 defects in Si and diamond by 26%, with every clear sign right. Most of those levels' shifts are largely the band's own. No other host was checked, and so no oxide or nitride.", "definitions": "Strain and stress are positive in tension. The conventional cell's a lies along x and its b in the plane of x and y, and tensors are listed as xx, yy, zz, yz, xz and xy. The elastic dipole is minus the formation energy's slope in the strain, with the atoms' chemical potentials fixed. The relaxation volume is that energy's slope in the pressure, where 1 Å³ is 6.24 meV/GPa. It's the crystal's change of volume at a fixed number of sites. An atom's listed neighbours are only its nearest, and may leave out bonds that are over about a tenth longer. So these volumes and the series leave out the new site that a vacancy's atom may take elsewhere, which its formation volume and enthalpy would include. A charged defect's values depend on where its electrons go, and have the Fermi level tied to the valence band's top unless they name the conduction band. Where a strain splits either edge, dipoles and slopes take its mean, while the series takes the highest valence state and the lowest conduction one. Under biaxial strain the crystal is a film on the named plane with a free face, and under uniaxial stress a bar along the named direction with free sides, both by linear elasticity. The values hold only for the printed form and its copies under the host's symmetry. Any form on an unlike site or along an unlike bond wasn't strained, though it can lie close in energy and have slopes of the other sign.", "notes": ["By the search it can also take the charge 0 and +1, at which it wasn't strained."], "host_crystal": {"space_group": "P2_1/c", "a_b_c_Å": {"HSE06": [5.15, 5.197, 5.323], "DD-r²SCAN": [5.135, 5.199, 5.305], "r²SCAN": [5.153, 5.225, 5.33]}, "β_in_HSE06_degrees": 99.6, "volume_per_atom_Å3": {"HSE06": 11.71, "DD-r²SCAN": 11.65, "r²SCAN": 11.8}, "bulk_modulus_GPa": {"HSE06": 203, "DD-r²SCAN": 185, "r²SCAN": 176}, "elastic_constants_in_HSE06_GPa": {"C11": 344, "C12": 177, "C13": 107, "C15": 45, "C22": 393, "C23": 170, "C25": -6, "C33": 293, "C35": 1, "C44": 87, "C46": -10, "C55": 92, "C66": 130}, "band_gap_eV": {"HSE06": 5.3, "DD-r²SCAN": 6.02, "r²SCAN": 4.15}, "gap_under_pressure_meV_per_GPa": {"HSE06": -3.6, "DD-r²SCAN": 1.9, "r²SCAN": 0.8}, "dipole_to_add_per_unit_charge_for_the_conduction_band_in_HSE06_eV": [0.1, 3.7, -3.5, 0.0, -2.1, 0.0]}, "states": [{"charge": -3, "net_spin_μB": 0, "structure_in_HSE06": {"point_group_within_0.1_Å": "1", "in_words": "One F has 2 Zr at 2.07 to 2.17 Å, and lies on a site of O, which in the perfect crystal has 3 neighbours at a mean 2.08 Å. A site of Zr, which in the perfect crystal has 7 neighbours at a mean 2.15 Å, is empty, with 1 F at 2.11 Å and 6 O at 2.19 to 2.47 Å from its middle.", "nearest_atoms_Å": ["F -0.60 -0.80 0.35", "Zr -2.35 -1.88 0.04", "Zr 0.23 -1.38 2.26", "O -1.23 1.92 -0.68", "O -0.16 0.01 -2.44", "O 1.38 2.37 1.19", "O 1.83 -0.41 1.42", "O 1.88 2.46 -1.67", "O 2.41 -0.47 -1.51"]}, "Bader_charges_and_volumes_in_HSE06": "F -0.78 e and 13.6 Å³; the perfect host's O -1.36 e and 12.7 Å³; the perfect host's Zr +2.73 e and 9.8 Å³", "elastic_dipole_eV": {"HSE06": [16.3, 5.3, 1.1, 0.3, -0.9, 0.3], "DD-r²SCAN": [17.3, 4.5, 4.4, 0.4, -1.4, 0.2], "r²SCAN": [16.2, 3.9, 3.8, 0.3, -1.1, 0.2]}, "relaxation_volume_Å3": {"HSE06": 6.2, "DD-r²SCAN": 9.0, "r²SCAN": 8.6}, "relaxation_volume_with_the_Fermi_level_at_the_conduction_band_Å3": {"HSE06": 7.9, "DD-r²SCAN": 8.0, "r²SCAN": 8.2}, "slopes_of_the_formation_energy": {"meV_per_%_of_biaxial_strain": {"(0 0 1)": {"HSE06": -210, "DD-r²SCAN": -179, "r²SCAN": -166}}, "meV_per_%_of_strain_under_uniaxial_stress": {"[1 0 0]": {"HSE06": -145, "DD-r²SCAN": -160, "r²SCAN": -150}}}}], "agreement_of_the_methods": "Each of the defect's volumes and slopes has 3 methods. Of the 4 that aren't close to zero, they agree on every sign, and their range is a median 15% of the largest size.", "series_in_HSE06": {"hydrostatic_pressure": {"volume_change_%": [-1.5, 0.0, 1.5], "pressure_GPa": [2.91, 0.0, -3.05], "band_gap_eV": [5.294, 5.296, 5.311], "charge_-3": {"change_in_formation_energy_meV": [136, 0, -106], "mean_distance_from_F_to_its_2_nearest_Zr_Å": [2.123, 2.121, 2.125], "mean_distance_from_an_empty_site_of_Zr_to_its_neighbours_Å": [2.323, 2.342, 2.367]}}, "biaxial_strain_on_(0 0 1)": {"strain_%": [-2.0, -1.0, 0.0, 1.0, 2.0], "stress_GPa": [-8.19, -4.09, 0.0, 3.97, 7.74], "volume_change_per_unit_strain": 1.05, "band_gap_eV": [5.553, 5.396, 5.296, 5.226, 5.17], "rise_of_the_valence_top_beyond_its_mean_slope_meV": [-42, -12, 0, -10, -36], "charge_-3": {"change_in_formation_energy_meV": [417, 215, 0, -202, -396], "mean_distance_from_F_to_its_2_nearest_Zr_Å": [2.117, 2.119, 2.121, 2.123, 2.125], "mean_distance_from_an_empty_site_of_Zr_to_its_neighbours_Å": [2.303, 2.321, 2.342, 2.364, 2.385]}}, "uniaxial_stress_along_[1 0 0]": {"strain_%": [-1.0, 0.0, 1.0], "stress_GPa": [-2.3, 0.0, 2.43], "volume_change_per_unit_strain": 0.47, "band_gap_eV": [5.296, 5.296, 5.285], "charge_-3": {"change_in_formation_energy_meV": [140, 0, -147], "mean_distance_from_F_to_its_2_nearest_Zr_Å": [2.125, 2.121, 2.12], "mean_distance_from_an_empty_site_of_Zr_to_its_neighbours_Å": [2.338, 2.342, 2.348]}}}, "run_times": ["HSE06 relaxation and search for lower states of the perfect supercell, in the DFT code (144 atoms): 37 s on one H200.", "HSE06 relaxation and search for lower states, in the DFT code (143 atoms): 35 s on one H200.", "HSE06 relaxations and searches for lower states under strain of the perfect supercell, in the DFT code, 2 runs (144 atoms): 54 to 107 s each on one H100.", "HSE06 relaxations and searches for lower states under strain of the perfect supercell, in the DFT code (144 atoms): 51 s on one H200.", "HSE06 relaxations and searches for lower states under strain, in the DFT code (143 atoms): 211 s on one H200.", "DD-r²SCAN relaxation and search for lower states of the perfect supercell, in the DFT code (144 atoms): 49 s on one H200.", "DD-r²SCAN relaxation and search for lower states, in the DFT code (143 atoms): 43 s on one H200.", "r²SCAN relaxation and search for lower states of the perfect supercell, in the DFT code (144 atoms): 147 s on 8 vCPUs (AMD EPYC).", "r²SCAN relaxation and search for lower states, in the DFT code (143 atoms): 311 s on 8 vCPUs (AMD EPYC)."]}